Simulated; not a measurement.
{"material": "I4/mcm BaTe₂(100) on F-43m AlSb(111)B", "family": "junctions of semiconductors and insulators", "design": {"substrate": "AlSb", "film": "BaTe2", "fit": 1}, "method": "One abrupt interface between two stoichiometric slabs in vacuum, at 0 K, with the film strained to the substrate. Indices are on the axes of each space group's standard setting. Each crystal was relaxed beforehand in r²SCAN+rVV10 in VASP. The learned potential PET-MAD ranked its faces and endings, and with D3 chose the arrangement, and but for magnetic metals and some other magnets set the film's thinning and inner displacements and each slab's far face, which DFT holds as they are. r²SCAN+rVV10 in our DFT code (PAW, 480 eV, dipole correction) relaxed up to 6 Å on each side of the interface, and the same atoms of each slab alone, for up to three pairs of endings. The values are those of the pair with the highest work of separation less the cost of its two cuts, which is the potential's less what the bare slabs gain in DFT. Band edges are those of the unstrained bulk crystals in HSE06, plus any spin–orbit shift from r²SCAN in VASP, lined up by the atoms' potentials in each slab's middle, and followed to the interface along any field there.", "check_against_measurements": {"summary": "The valence offsets were compared with published measurements on 103 pairs, whatever face was measured, and the conduction offsets on 40, many of them derived from measured gaps. They were 0.91 and 0.93 eV off (root mean square). Half of the valence offsets were within 0.38 eV, but 19 missed by over 1 eV, and the worst by 3.9 eV. Sorted afterwards, those with a face that is said to be made neutral by a partly filled plane, or with a warning of a field, did no better than predicting no change, and those with a gap of over 6 eV were about 1.2 eV off. The work and the dipole are unchecked. About a fifth of the library was added after this comparison: most of its magnets, ordered alloys and semimetals, every crystal of over 24 atoms, and those with Pr, Nd or a noble gas.", "properties": {"valence offset": {"bar": "missed, with a mean error in a change of 0.92 eV, against a bar of 0.35 and 1.76 for predicting no change", "least_change_taken_as_resolved": "0.95 eV"}, "conduction offset": {"bar": "missed, with a mean error in a change of 0.70 eV, against a bar of 0.35 and 1.42 for predicting no change", "least_change_taken_as_resolved": "0.95 eV"}}}, "known_limit": "Our DFT code often warns that a k-mesh, which is shifted off Γ, lacks the crystal's symmetry. For 107 bulk crystals with that warning, the HSE06 gaps were within 0.1 eV of VASP's. Its effect on the slabs is untested.", "warnings": ["Nothing tests how far the two crystals would react in time, or whether this interface could be grown. Other faces, endings or oxygen contents can give very different values."], "caution": "Some of these results are doubtful; see the notes after them.", "substrate": {"formula": "AlSb", "space_group": "F-43m", "lattice_lengths_A": [6.165, 6.165, 6.165], "face": "(111)B", "cells_in_the_ending": 4, "outer_planes_before_relaxing": "Al, Sb₄ at 2.7 Å", "on_the_relaxed_bare_face": "each element's outermost atom lies at a depth of 0.0 Å for Al and 0.8 Å for Sb", "hse06_gap_eV": 1.55, "r2scan_rvv10_gap_without_spin_orbit_coupling_eV": 1.45, "spin_orbit_coupling_included": true, "bare_ionisation_energy_eV": 4.82, "bare_electron_affinity_eV": 3.27}, "film": {"formula": "BaTe2", "space_group": "I4/mcm", "lattice_lengths_A": [7.206, 7.206, 8.941], "face": "(100)", "cells_in_the_ending": 1, "outer_planes_before_relaxing": "Te₂, Ba₂ at 1.0 Å, Te₂ at 2.0 Å", "on_the_relaxed_bare_face": "each element's outermost atom lies at a depth of 0.0 Å for Te and 1.0 Å for Ba", "note": "The lattice lengths are the unstrained crystal's, and the bare levels the strained film's.", "hse06_gap_eV": 1.08, "r2scan_rvv10_gap_without_spin_orbit_coupling_eV": 0.75, "spin_orbit_coupling_included": true, "bare_ionisation_energy_eV": 4.28, "bare_electron_affinity_eV": 3.2}, "fit": "2 cells of BaTe₂(100) on 8 of AlSb(111)B, with [001] along [10-1], in 131.7 Å² and 196 atoms; the film is strained by +4.8% and −2.5% in the plane and −1.3% along its normal", "values": {"valence_offset_eV": -0.15, "conduction_offset_eV": -0.62, "work_of_separation_J_per_m2": 1.07, "shortest_distance_across_A": 2.61, "interface_dipole_eV": -0.69, "alignment": "between types I and II, as the two valence edges are nearly level"}, "standard_errors": {}, "definitions": {"valence_offset_eV": "The film's valence edge less the substrate's.", "conduction_offset_eV": "The film's conduction edge less the substrate's.", "work_of_separation_J_per_m2": "The energy to part the interface into two relaxed slabs, with the film still strained.", "shortest_distance_across_A": "The shortest distance between an atom of the substrate and one of the film.", "interface_dipole_eV": "How far joining raises the film's levels against the substrate's, from where a common vacuum level puts them."}, "search": ["the learned potential PET-MAD, with D3's dispersion, relaxed 32 placings of 2 pairs of endings, and has a work of separation of 1.03 J/m² for this one", "AlSb(111)B is made neutral by a partly filled outer plane, and ends, before relaxing and in 4 cells of its face, in Al, Sb₄ at 2.7 Å", "BaTe₂ ends, before relaxing and in one cell of its face, in Te₂, Ba₂ at 1.0 Å, Te₂ at 2.0 Å"], "other_endings": ["in the same DFT with AlSb ending in Sb₃, Al₄ at 0.9 Å, which ranks 0.40 J/m² behind: valence offset +0.80 eV, conduction offset +0.33 eV, dipole −0.50 eV and work of separation 0.83 J/m², with a bare ionisation energy of 5.58 eV for AlSb and Te–Al nearest across (its joined cell's furthest atom, of Te, moved 2.82 Å; less sure, for states deep in a bare slab's gap, a rearranged joined cell and the start of a reaction or of mixing)"], "bonding": "shortest distance across 2.61 Å (Te–Al, the film's atom first); contacts within 1.17 times their covalent radii and 0.7 Å of both atoms' shortest: Te–Al 4.6 per nm² at 2.61–2.64 Å, Te–Sb 1.5 per nm² at 2.79 Å, Ba–Sb 3.0 per nm² at 3.72–4.11 Å", "structure": {"cell_A": [[8.719, 0.0, 0.0], [0.0, 15.102, 0.0], [0.0, 0.0, 60.48]], "symbols": "Al Al Al Sb Sb Sb Sb Al Al Al Al Sb Sb Sb Sb Al Al Al Al Sb Sb Sb Sb Al Al Al Al Sb Sb Sb Sb Al Al Al Al Sb Sb Sb Sb Al Al Al Al Sb Sb Sb Sb Al Al Al Al Sb Sb Sb Sb Al Al Al Al Sb Sb Sb Sb Al Al Al Al Sb Sb Sb Sb Al Al Al Al Sb Sb Sb Sb Al Al Al Al Sb Sb Sb Sb Al Al Al Al Sb Sb Sb Sb Al Al Al Al Sb Sb Sb Sb Al Al Al Al Sb Sb Sb Sb Al Te Te Ba Ba Te Te Te Te Ba Ba Te Te Te Te Ba Ba Te Te Te Te Ba Ba Te Te Te Te Ba Ba Te Te Te Te Ba Ba Te Te Te Te Ba Ba Te Te Te Te Ba Ba Te Te Te Te Ba Ba Te Te Te Te Ba Ba Te Te Te Te Ba Ba Te Te Te Te Ba Ba Te Te Te Te Ba Ba Te Te Te Te Ba Ba Te Te", "substrate_atoms": 112, "positions_from_the_learned_potential_A": [[2.02, 6.19, 6.6], [0.01, 2.7, 6.59], [6.7, 6.19, 6.59], [0.0, 15.09, 6.69], [2.45, 3.62, 6.55], [4.37, 0.29, 6.55], [6.29, 3.62, 6.55], [0.01, 0.01, 9.39], [2.19, 3.78, 9.24], [4.37, 0.0, 9.24], [6.55, 3.78, 9.24], [2.21, 1.27, 10.2], [4.37, 5.02, 10.2], [6.53, 1.27, 10.2], [0.01, 5.04, 10.18], [2.18, 1.26, 12.86], [4.36, 5.03, 12.86], [6.54, 1.26, 12.86], [8.72, 5.03, 12.86], [4.36, 2.52, 13.75], [6.54, 6.29, 13.75], [8.72, 2.52, 13.75], [2.18, 6.29, 13.75], [4.36, 2.52, 16.42], [6.54, 6.29, 16.42], [8.72, 2.52, 16.42], [2.18, 6.29, 16.42], [6.54, 3.78, 17.31], [8.72, 7.55, 17.31], [2.18, 3.78, 17.31], [0.0, 0.0, 17.31], [6.54, 3.78, 19.98], [8.72, 7.55, 19.98], [2.18, 3.78, 19.98], [0.0, 0.0, 19.98], [8.72, 5.03, 20.87], [6.54, 1.26, 20.87], [4.36, 5.03, 20.87], [2.18, 1.26, 20.87], [8.72, 5.03, 23.53], [6.54, 1.26, 23.53], [4.36, 5.03, 23.53], [2.18, 1.26, 23.53], [2.19, 6.28, 24.46], [0.01, 2.52, 24.36], [6.52, 6.29, 24.39], [4.38, 2.53, 24.47], [2.33, 6.21, 27.16], [0.17, 2.64, 27.0], [6.33, 6.32, 27.05], [4.3, 2.48, 27.17], [0.01, 15.09, 27.5], [2.2, 3.75, 28.23], [4.38, 0.07, 28.31], [6.66, 3.78, 27.92], [7.29, 4.77, 30.35], [6.38, 13.74, 6.6], [4.37, 10.25, 6.59], [2.34, 13.74, 6.59], [4.36, 7.54, 6.69], [6.81, 11.17, 6.55], [0.01, 7.85, 6.55], [1.93, 11.17, 6.55], [4.37, 7.56, 9.39], [6.55, 11.33, 9.24], [0.01, 7.56, 9.24], [2.19, 11.33, 9.24], [6.57, 8.82, 10.2], [0.01, 12.57, 10.2], [2.17, 8.83, 10.2], [4.37, 12.59, 10.18], [6.54, 8.81, 12.86], [8.72, 12.58, 12.86], [2.18, 8.81, 12.86], [4.36, 12.58, 12.86], [8.72, 10.07, 13.75], [2.18, 13.84, 13.75], [4.36, 10.07, 13.75], [6.54, 13.84, 13.75], [8.72, 10.07, 16.42], [2.18, 13.84, 16.42], [4.36, 10.07, 16.42], [6.54, 13.84, 16.42], [2.18, 11.33, 17.31], [4.36, 15.1, 17.31], [6.54, 11.33, 17.31], [4.36, 7.55, 17.31], [2.18, 11.33, 19.98], [4.36, 15.1, 19.98], [6.54, 11.33, 19.98], [4.36, 7.55, 19.98], [4.36, 12.58, 20.87], [2.18, 8.81, 20.87], [8.72, 12.58, 20.87], [6.54, 8.81, 20.87], [4.36, 12.58, 23.53], [2.18, 8.81, 23.53], [8.72, 12.58, 23.53], [6.54, 8.81, 23.53], [6.53, 13.84, 24.46], [4.35, 10.08, 24.47], [2.2, 13.84, 24.39], [8.71, 10.07, 24.36], [6.37, 13.76, 27.16], [4.41, 10.03, 27.17], [2.37, 13.88, 27.05], [8.54, 10.19, 27.0], [4.33, 7.62, 28.31], [6.51, 11.3, 28.23], [8.69, 7.53, 27.5], [2.05, 11.32, 27.91], [1.44, 12.32, 30.35], [4.37, 6.35, 53.93], [0.01, 4.03, 53.92], [2.19, 8.97, 52.87], [6.55, 8.96, 52.87], [4.36, 4.22, 52.14], [0.02, 6.16, 52.14], [0.01, 2.4, 50.41], [4.38, 7.98, 50.41], [6.55, 5.19, 49.48], [2.19, 5.19, 49.45], [8.7, 7.95, 48.47], [4.4, 2.43, 48.47], [4.4, 6.2, 46.83], [8.71, 4.17, 46.83], [2.19, 1.41, 45.9], [6.55, 1.41, 45.85], [4.34, 4.18, 44.91], [0.04, 6.2, 44.92], [0.04, 2.42, 43.28], [4.35, 7.95, 43.28], [6.55, 5.19, 42.34], [2.19, 5.19, 42.3], [8.7, 7.95, 41.36], [4.4, 2.43, 41.36], [4.4, 6.2, 39.72], [8.71, 4.17, 39.72], [2.19, 1.41, 38.78], [6.55, 1.41, 38.74], [4.34, 4.18, 37.8], [0.04, 6.2, 37.8], [0.04, 2.42, 36.16], [4.35, 7.95, 36.16], [6.59, 5.15, 35.28], [2.15, 5.21, 35.21], [8.64, 7.94, 34.23], [4.37, 2.49, 34.31], [4.49, 6.46, 32.89], [8.58, 3.98, 32.46], [2.26, 8.88, 31.78], [6.48, 1.35, 31.79], [4.72, 4.59, 30.86], [8.49, 7.12, 30.23], [4.37, 13.9, 53.93], [0.01, 11.58, 53.92], [2.19, 1.42, 52.87], [6.55, 1.41, 52.87], [4.36, 11.77, 52.14], [0.02, 13.71, 52.14], [0.01, 9.95, 50.41], [4.38, 0.42, 50.41], [6.55, 12.74, 49.48], [2.19, 12.74, 49.45], [8.7, 0.4, 48.47], [4.4, 9.98, 48.47], [4.4, 13.75, 46.83], [8.71, 11.72, 46.83], [2.19, 8.96, 45.9], [6.55, 8.97, 45.85], [4.34, 11.73, 44.91], [0.04, 13.75, 44.92], [0.04, 9.98, 43.28], [4.35, 0.4, 43.28], [6.55, 12.74, 42.34], [2.19, 12.74, 42.3], [8.7, 0.4, 41.36], [4.4, 9.98, 41.36], [4.4, 13.75, 39.72], [8.71, 11.72, 39.72], [2.19, 8.96, 38.78], [6.55, 8.97, 38.74], [4.34, 11.73, 37.8], [0.04, 13.75, 37.8], [0.04, 9.98, 36.16], [4.35, 0.4, 36.16], [6.59, 12.75, 35.24], [2.15, 12.71, 35.25], [0.11, 0.39, 34.23], [4.35, 10.04, 34.31], [4.27, 14.01, 32.88], [0.17, 11.52, 32.46], [2.39, 1.86, 31.5], [6.34, 9.43, 31.51], [4.01, 12.15, 30.85], [0.22, 14.66, 30.23]], "relaxed_positions_A": [[2.02, 6.19, 6.6], [0.01, 2.7, 6.59], [6.7, 6.19, 6.59], [0.0, 15.09, 6.69], [2.45, 3.62, 6.55], [4.37, 0.29, 6.55], [6.29, 3.62, 6.55], [0.01, 0.01, 9.39], [2.19, 3.78, 9.24], [4.37, 0.0, 9.24], [6.55, 3.78, 9.24], [2.21, 1.27, 10.2], [4.37, 5.02, 10.2], [6.53, 1.27, 10.2], [0.01, 5.04, 10.18], [2.18, 1.26, 12.86], [4.36, 5.03, 12.86], [6.54, 1.26, 12.86], [8.72, 5.03, 12.86], [4.36, 2.52, 13.75], [6.54, 6.29, 13.75], [8.72, 2.52, 13.75], [2.18, 6.29, 13.75], [4.36, 2.52, 16.42], [6.54, 6.29, 16.42], [8.72, 2.52, 16.42], [2.18, 6.29, 16.42], [6.54, 3.78, 17.31], [8.72, 7.55, 17.31], [2.18, 3.78, 17.31], [0.0, 0.0, 17.31], [6.54, 3.78, 19.98], [8.72, 7.55, 19.98], [2.18, 3.78, 19.98], [0.0, 0.0, 19.98], [8.72, 5.03, 20.87], [6.54, 1.26, 20.87], [4.36, 5.03, 20.87], [2.18, 1.26, 20.87], [8.72, 5.03, 23.53], [6.54, 1.26, 23.53], [4.36, 5.03, 23.53], [2.18, 1.26, 23.53], [2.2, 6.29, 24.46], [0.01, 2.52, 24.36], [6.51, 6.29, 24.41], [4.37, 2.53, 24.48], [2.34, 6.22, 27.16], [0.18, 2.64, 27.0], [6.35, 6.33, 27.08], [4.3, 2.49, 27.18], [0.0, 15.09, 27.52], [2.2, 3.77, 28.25], [4.38, 0.08, 28.34], [6.67, 3.76, 27.94], [7.29, 4.76, 30.36], [6.38, 13.74, 6.6], [4.37, 10.25, 6.59], [2.34, 13.74, 6.59], [4.36, 7.54, 6.69], [6.81, 11.17, 6.55], [0.01, 7.85, 6.55], [1.93, 11.17, 6.55], [4.37, 7.56, 9.39], [6.55, 11.33, 9.24], [0.01, 7.56, 9.24], [2.19, 11.33, 9.24], [6.57, 8.82, 10.2], [0.01, 12.57, 10.2], [2.17, 8.83, 10.2], [4.37, 12.59, 10.18], [6.54, 8.81, 12.86], [8.72, 12.58, 12.86], [2.18, 8.81, 12.86], [4.36, 12.58, 12.86], [8.72, 10.07, 13.75], [2.18, 13.84, 13.75], [4.36, 10.07, 13.75], [6.54, 13.84, 13.75], [8.72, 10.07, 16.42], [2.18, 13.84, 16.42], [4.36, 10.07, 16.42], [6.54, 13.84, 16.42], [2.18, 11.33, 17.31], [4.36, 15.1, 17.31], [6.54, 11.33, 17.31], [4.36, 7.55, 17.31], [2.18, 11.33, 19.98], [4.36, 15.1, 19.98], [6.54, 11.33, 19.98], [4.36, 7.55, 19.98], [4.36, 12.58, 20.87], [2.18, 8.81, 20.87], [8.72, 12.58, 20.87], [6.54, 8.81, 20.87], [4.36, 12.58, 23.53], [2.18, 8.81, 23.53], [8.72, 12.58, 23.53], [6.54, 8.81, 23.53], [6.52, 13.84, 24.46], [4.35, 10.08, 24.48], [2.21, 13.84, 24.41], [8.71, 10.07, 24.36], [6.37, 13.77, 27.16], [4.42, 10.04, 27.17], [2.37, 13.88, 27.07], [8.54, 10.19, 27.0], [4.33, 7.63, 28.34], [6.52, 11.32, 28.25], [8.71, 7.54, 27.52], [2.05, 11.32, 27.94], [1.44, 12.31, 30.36], [4.36, 6.35, 53.93], [0.01, 4.04, 53.92], [2.19, 8.98, 52.87], [6.54, 8.97, 52.87], [4.36, 4.23, 52.14], [0.01, 6.17, 52.14], [0.0, 2.41, 50.41], [4.37, 7.98, 50.41], [6.55, 5.2, 49.48], [2.18, 5.2, 49.45], [8.7, 7.96, 48.47], [4.39, 2.44, 48.48], [4.4, 6.21, 46.84], [8.7, 4.18, 46.83], [2.19, 1.42, 45.9], [6.54, 1.42, 45.85], [4.34, 4.18, 44.91], [0.03, 6.21, 44.92], [0.04, 2.43, 43.28], [4.34, 7.96, 43.28], [6.55, 5.2, 42.34], [2.19, 5.2, 42.3], [8.7, 7.96, 41.36], [4.39, 2.44, 41.36], [4.4, 6.21, 39.72], [8.7, 4.18, 39.72], [2.19, 1.42, 38.79], [6.54, 1.42, 38.74], [4.34, 4.18, 37.8], [0.03, 6.21, 37.81], [0.04, 2.43, 36.17], [4.34, 7.96, 36.16], [6.59, 5.16, 35.26], [2.15, 5.21, 35.18], [8.65, 7.94, 34.24], [4.37, 2.5, 34.3], [4.49, 6.48, 32.89], [8.58, 3.97, 32.49], [2.28, 8.9, 31.71], [6.45, 1.36, 31.72], [4.71, 4.6, 30.86], [8.52, 7.08, 30.26], [4.36, 13.9, 53.93], [0.01, 11.59, 53.92], [2.19, 1.42, 52.87], [6.54, 1.42, 52.87], [4.36, 11.78, 52.14], [0.01, 13.72, 52.14], [0.0, 9.96, 50.41], [4.37, 0.43, 50.41], [6.55, 12.75, 49.48], [2.18, 12.75, 49.45], [8.7, 0.41, 48.47], [4.39, 9.99, 48.48], [4.4, 13.76, 46.84], [8.7, 11.73, 46.83], [2.19, 8.97, 45.9], [6.54, 8.97, 45.85], [4.34, 11.74, 44.91], [0.03, 13.76, 44.92], [0.04, 9.98, 43.28], [4.34, 0.41, 43.28], [6.55, 12.75, 42.34], [2.19, 12.75, 42.3], [8.7, 0.41, 41.36], [4.39, 9.99, 41.36], [4.4, 13.76, 39.72], [8.7, 11.73, 39.72], [2.19, 8.97, 38.79], [6.54, 8.97, 38.74], [4.34, 11.74, 37.8], [0.03, 13.76, 37.81], [0.04, 9.98, 36.17], [4.34, 0.41, 36.16], [6.59, 12.76, 35.21], [2.14, 12.72, 35.22], [0.09, 0.39, 34.24], [4.36, 10.06, 34.3], [4.27, 14.03, 32.88], [0.15, 11.51, 32.49], [2.39, 1.85, 31.44], [6.34, 9.42, 31.45], [4.02, 12.15, 30.85], [0.2, 14.63, 30.26]], "largest_force_eV_per_A": 0.034}, "notes_on_the_results": {"warnings": ["Alone, the slab of AlSb has states deep in its gap, as a face that isn't fully reconstructed does. Its bare levels, the dipole and the work may therefore be far from a real surface's, and so may the line-up where the crystals hardly bond.", "The joined cell has rearranged, moving an atom of Al in AlSb by 1.3 Å, and another search could end elsewhere.", "The crystals have begun to react or mix, and the values include that. These atoms have lost at least half of their shortest bonds to their own crystal, and are bonded to the other: 4 Te of BaTe₂ (from Te to Al).", "Alone, the slab of AlSb has rearranged, moving an atom of Al by 3.0 Å. Its bare levels are that slab's, and the work is measured against it."]}, "run_times": ["structure search with the learned potential PET-MAD and D3 (196 atoms): 702 s on 16 vCPUs (AMD EPYC).", "r²SCAN+rVV10 potentials and edges of a bulk crystal in our DFT code, 2 runs (2 to 6 atoms): 8 to 13 s each on 16 vCPUs (AMD EPYC, Intel Xeon).", "HSE06 band edges of a bulk crystal in our DFT code, 2 runs (2 to 6 atoms): 15 to 25 s each on 16 vCPUs (AMD EPYC).", "r²SCAN+rVV10 relaxation of a slab in our DFT code, 5 runs (84 to 196 atoms): 98 to 3,570 s each on 16 vCPUs (AMD EPYC, Intel Xeon).", "r²SCAN+rVV10 single point of a slab in our DFT code, 5 runs (84 to 196 atoms): 121 to 973 s each on 16 vCPUs (AMD EPYC, Intel Xeon)."]}